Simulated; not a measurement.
{"formula": "Mg3NiIn3Ge2", "space_group": "P-62m", "property": "orbital make-up of the electronic states", "method": {"name": "r²SCAN, with Löwdin's projections of the states", "program": "our DFT code", "known_error": "In our tests on 61 crystals, our DFT code and VASP agreed within 0.05 eV on a centre and 1 point on a share nine times in ten, but another choice of orbitals often changes a share by 10 to 60% of itself, and typically moves a centre by 0.1 eV, or by 0.3 for an early metal's d and 0.7 for a metal's p."}, "notes": ["Our DFT code projects the states on free atoms' orbitals, made orthogonal by Löwdin's method, and our own script averages over energy, so counts and shares are approximate.", "A shell's centre is the mean energy of the middle 80% of its filled states, over all its element's atoms, and its marks are the means around their 10% and 90% points. Its count includes its share of the bonds, so a formally empty shell has one too.", "Energies are from the Fermi level, and states are counted down to −12 eV, or −17 for In 5s, In 5p, Ge 4s and Ge 4p. A shell may have gaps between its marks, so its centre is a mean and needn't be a level. Weight in a distant band can pull a mark far out, and the centre too.", "Densities of states are of both spins, and are converged to about 5%, except beside narrow peaks and in dips. Those at the Fermi level are averaged over about 0.1 eV, so beside a steep edge they take in its tail.", "The rest of the states lies in shells that aren't named, such as most elements' outer s, or in no orbital, as between the atoms. Most metals' empty p shells aren't projected on, so their neighbours' counts and shares take in part of that weight.", "These states are calculated without spin–orbit coupling, which would split In 5p."], "values": {"filled_shells": {"Ni 3d": {"electrons_per_atom": 9.0, "centre_eV": -2.04, "lower_mark_eV": -2.9, "upper_mark_eV": -1.4}, "In 5s": {"electrons_per_atom": 1.2, "centre_eV": -6.16, "lower_mark_eV": -10.0, "upper_mark_eV": -1.9}, "In 5p": {"electrons_per_atom": 2.5, "centre_eV": -3.93, "lower_mark_eV": -8.9, "upper_mark_eV": -1.0}, "Ge 4s": {"electrons_per_atom": 1.5, "centre_eV": -8.58, "lower_mark_eV": -10.6, "upper_mark_eV": -3.4}, "Ge 4p": {"electrons_per_atom": 3.6, "centre_eV": -2.93, "lower_mark_eV": -6.4, "upper_mark_eV": -0.7}}, "states_at_the_fermi_level_per_eV_per_atom": 0.18, "mean_states_per_eV_per_atom_in_ranges_from_the_fermi_level": {"−1.5 to 0 eV": 0.37, "−0.3 to 0 eV": 0.17, "0 to 0.3 eV": 0.23, "0 to 1.5 eV": 0.33}, "shares_at_the_fermi_level_percent": {"Ge 4p": 45, "In 5p": 25, "Ni 3d": 8, "In 5s": 8, "Ge 4s": 2, "the rest": 12}, "states_at_the_fermi_level_per_eV_per_atom_of_its_element": {"Ni 3d": 0.12, "In 5s": 0.041, "In 5p": 0.13, "Ge 4s": 0.018, "Ge 4p": 0.36}}, "structure": {"cell": {"a": 7.176, "c": 3.985}, "sites": [["Mg", "3f", 0.3878, 0, 0], ["Ni", "1a", 0, 0, 0], ["In", "3g", 0.7518, 0, 0.5], ["Ge", "2d", "1/3", "2/3", 0.5]], "relaxed_in": "r²SCAN", "starting_structure": "a guess, made by putting other elements into a known structure and scaling its cell"}, "ground_state": {"method": "r²SCAN", "program": "our DFT code", "energy_above_hull_meV_per_atom": 107, "magnetic_order": "none"}, "notes_on_the_results": {"notes": ["Within 1.5 eV of the Fermi level the density of states, per eV and atom and averaged over about 0.1 eV, is highest (0.66) at the lower end of that range. Within 1.5 eV of the Fermi level it is lowest (0.16) at −0.05 eV."]}, "run_times": {"this_property": ["Our DFT code, r²SCAN single point with density of states (9 atoms, 324 k-points, 2,057-point k-mesh for the density of states): 20 s on 16 vCPUs (AMD EPYC)."]}}